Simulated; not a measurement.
{"property": "ideal compressive strength", "host": "SiC", "host_structure": "zinc-blende", "load": "compression along [1 1 1]", "series": ["Ideal strengths of zinc-blende SiC", "The ideal strength of zinc-blende crystals in compression along [1 1 1]"], "definition": "The crystal is shortened along [1 1 1], which is z, with its atoms and the other five stresses relaxed. The stress and strain along z count as positive in compression. The x axis is along [1 -1 0]. The ideal strength is the first peak of the true stress against the engineering strain, along a path that keeps the cell's periodicity and the symmetry that the load leaves. It is an upper bound for a crystal with no defects, and real ones usually fail far below it.", "method": "r²SCAN, PBEsol and RPBE each relaxed the crystal and followed its own path, in VASP 6.6.1 (a patched build), in a cell of 2 atoms with 13,824 k-points and Gaussian smearing of 0.1 eV. All values are from plane waves to 600 eV and the PAW datasets Si and C_GW_new. Stresses were corrected for the basis's Pulay stress. An optimiser of ours relaxed whatever the load's symmetry leaves free, until what was left should change the stress by about 1% or 0.02 GPa, though a point, even the peak, can be some 6% high where the crystal is about to give way. The highest point was then nudged, within that symmetry, and relaxed again more tightly. A fall of under 2% or 0.03 GPa isn't counted as a peak. The peak is the highest calculated point, so its strain can be off by half a step, and its stress can be about 2% low. HSE06 is a single point at r²SCAN's peak, on 343 k-points. Its stress is the slope of its energy along that path, with r²SCAN's change to the finer mesh added, so it only estimates its own peak. The runs had no spin, and at the highest stress a start from parallel moments found no lower state. r²SCAN's path was tested near its highest stress, and further back if it was unstable there. The test took the phonons by finite displacements (Phonopy), at the 16 wavevectors of a supercell of 32 atoms with 135 k-points, and long waves in every direction from the elastic constants under that stress. It misses instabilities at other wavevectors, and any that has healed by that strain. Wavevectors are in the conventional cell's reciprocal vectors. Gaps are those on the k-mesh. There is no spin–orbit coupling, zero-point motion or temperature.", "known_errors": "Values of this sort haven't been checked against measurements. In a sample of cases, a finer k-mesh with less smearing moved most peaks by under 1%, but several metals' by up to 7%. Where a curve pauses, the mesh can also decide whether that pause counts as the first peak, and so change the value severalfold. Single points in a second code, our DFT code, on the same structures gave most peak stresses within 2%, and all over 1 GPa within 6%. Where PBEsol's peak was estimated in the same way as HSE06's, as a test, it missed that functional's own by 1% at the median, but by over 10% in a few cases.", "peak_stress_GPa": {"r2SCAN": 136.7, "PBEsol": 114.5, "RPBE": 115.8, "HSE06": 139.9}, "agreement": "The methods span 25.4 GPa, or 20% of their mean size.", "strain_at_the_peak_percent": {"r2SCAN": 24.0, "PBEsol": 24.0, "RPBE": 24.0}, "how_the_path_ends": {"r2SCAN, PBEsol and RPBE": "The stress passes through a smooth peak."}, "earlier_instability": "In r²SCAN no tested phonon or long wave is clearly unstable at a strain of 22.0%, where the stress is 98% of its highest.", "peak_stress_over_modulus_under_this_load_r2SCAN": 0.24, "unstrained_crystal": {"space_group": "F-43m (216)", "conventional_cell_to_which_the_indices_refer": {"r2SCAN": {"a_ang": 4.355}, "PBEsol": {"a_ang": 4.359}, "RPBE": {"a_ang": 4.399}}, "modulus_under_this_load_from_the_elastic_constants_r2SCAN_GPa": 569, "the_same_from_a_parabola_through_the_path's_first_three_points_r2SCAN_GPa": 570, "structure_r2SCAN": {"cell_ang": [[-1.54, -0.889, 2.514], [1.54, -0.889, 2.514], [0.0, 1.778, 2.514]], "atoms_ang": ["Si 0.000 0.000 0.000", "C 0.000 0.000 1.886"]}}, "path_r2SCAN": {"columns": ["strain_percent", "stress_GPa", "energy_meV_per_atom", "volume_change_percent", "strain_along_x_percent", "strain_along_y_percent", "the_Si–C_bond_that_stretches_most_ang", "gap_eV"], "rows": ["0.0 | 0.0 | 0.0 | 0.0 | 0.0 | 0.0 | 1.886 | 1.72", "0.8 | 4.62 | 1.2 | -0.7 | 0.1 | 0.1 | 1.884 | 1.66", "2.0 | 11.8 | 7.6 | -1.6 | 0.2 | 0.2 | 1.881 | 1.55", "4.0 | 24.4 | 31.0 | -3.2 | 0.4 | 0.4 | 1.876 | 1.33", "6.0 | 37.6 | 71.4 | -4.8 | 0.7 | 0.7 | 1.872 | 1.07", "8.0 | 51.3 | 129.6 | -6.2 | 1.0 | 1.0 | 1.868 | 0.76", "10.0 | 65.4 | 206.6 | -7.6 | 1.3 | 1.3 | 1.865 | 0.42", "12.0 | 79.6 | 302.8 | -9.0 | 1.7 | 1.7 | 1.863 | 0.05", "14.0 | 93.5 | 418.7 | -10.3 | 2.1 | 2.1 | 1.863 | 0.0", "16.0 | 106.1 | 553.4 | -11.5 | 2.7 | 2.7 | 1.863 | 0.0", "18.0 | 117.3 | 706.0 | -12.6 | 3.3 | 3.3 | 1.865 | 0.0", "20.0 | 127.0 | 875.1 | -13.6 | 3.9 | 3.9 | 1.869 | 0.0", "22.0 | 134.2 | 1057.8 | -14.6 | 4.6 | 4.6 | 1.875 | 0.0", "24.0 | 136.7 | 1250.4 | -15.3 | 5.5 | 5.5 | 1.885 | 0.0", "26.0 | 135.3 | 1447.3 | -16.0 | 6.5 | 6.5 | 1.898 | 0.0", "28.0 | 115.3 | 1635.7 | -15.3 | 8.5 | 8.5 | 1.93 | 0.0"]}, "tests_of_stability_r2SCAN": {"columns": ["strain_percent", "lowest_phonon", "stiffness_of_the_softest_long_wave_GPa"], "rows": ["22.0 | 6.44 THz at q = (0, 0.5, -0.5) | 3.6"]}, "path_PBEsol_strain_percent_and_stress_GPa": "0.0 -0.03; 0.8 4.31; 2.0 11.0; 4.0 22.7; 6.0 34.8; 8.0 47.3; 10.0 59.9; 12.0 72.1; 14.0 83.1; 16.0 93.1; 18.0 102.1; 20.0 108.9; 22.0 113.5; 24.0 114.5; 26.0 111.5", "path_RPBE_strain_percent_and_stress_GPa": "0.0 0.0; 0.8 4.15; 2.0 10.6; 4.0 21.9; 6.0 33.7; 8.0 45.9; 10.0 58.4; 12.0 70.8; 14.0 82.3; 16.0 92.5; 18.0 101.7; 20.0 109.3; 22.0 113.9; 24.0 115.8; 26.0 113.7; 28.0 95.0", "at_the_highest_stress_r2SCAN": {"space_group": "R3m (160)", "stresses_xx_yy_zz_yz_xz_xy_GPa_tension_positive": [-0.03, -0.03, -136.7, 0.0, 0.0, 0.0], "bonds_in_the_cell_with_their_lengths_unstrained_and_here_ang": ["3 Si–C: 1.89 to 1.88", "1 Si–C: 1.89 to 1.73"], "structure": {"cell_ang": [[-1.625, -0.938, 1.911], [1.625, -0.938, 1.911], [0.0, 1.876, 1.911]], "atoms_ang": ["Si 0.000 0.000 -0.150", "C 0.000 0.000 1.583"]}}, "gaps_there_on_HSE06's_mesh_eV": {"HSE06": 0.0, "r2SCAN": 0.0}, "run_times": ["r²SCAN relaxation of the crystal, in VASP (2 atoms): 84 s on 16 vCPUs (Intel Xeon).", "r²SCAN relaxations along the path, in VASP (2 atoms): 499 s on 16 vCPUs (AMD EPYC).", "r²SCAN single point at the peak, and a trial of moments, in VASP (2 atoms): 82 s on 16 vCPUs (Intel Xeon).", "HSE06 single point at the peak, in VASP (2 atoms): 41 s on 32 vCPUs (AMD EPYC).", "r²SCAN single point at the peak, in VASP (2 atoms): 9 s on 16 vCPUs (Intel Xeon).", "r²SCAN phonons and stiffness of the unstrained crystal, in VASP (32 atoms): 985 s on 32 vCPUs (AMD EPYC).", "r²SCAN phonons and stiffness of the strained crystal, in VASP (32 atoms): 956 s on 32 vCPUs (Intel Xeon).", "PBEsol relaxation of the crystal, in VASP (2 atoms): 13 s on 16 vCPUs (AMD EPYC).", "PBEsol relaxations along the path, in VASP (2 atoms): 262 s on 16 vCPUs (AMD EPYC).", "RPBE relaxation of the crystal, in VASP (2 atoms): 18 s on 16 vCPUs (AMD EPYC).", "RPBE relaxations along the path, in VASP (2 atoms): 303 s on 16 vCPUs (AMD EPYC)."]}